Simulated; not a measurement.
{"formula": "Y6NiSi2S14", "space_group": "P3", "property": "orbital make-up of the electronic states", "method": {"name": "r²SCAN, with Löwdin's projections of the states", "program": "our DFT code", "known_error": "In our tests on 61 crystals, our DFT code and VASP agreed within 0.05 eV on a centre and 1 point on a share nine times in ten, but another choice of orbitals often changes a share by 10 to 60% of itself, and typically moves a centre by 0.1 eV, or by 0.3 for an early metal's d and 0.7 for a metal's p."}, "notes": ["Our DFT code projects the states on free atoms' orbitals, made orthogonal by Löwdin's method, and our own script averages over energy, so counts and shares are approximate.", "A shell's centre is the mean energy of the middle 80% of its filled states, over all its element's atoms, and its marks are the means around their 10% and 90% points. Its count includes its share of the bonds, so a formally empty shell has one too.", "Energies are from the valence-band top, and states are counted down to −12 eV, or −17 for Y 4d, Si 3p and S 3p. A shell may have gaps between its marks, so its centre is a mean and needn't be a level. Weight in a distant band can pull a mark far out, and the centre too.", "The shares of the highest filled and the lowest empty state are means over any states that are degenerate with them. Those within 0.3 eV can differ, since a flatter band nearby can outweigh that state.", "The rest of the states lies in shells that aren't named, such as most elements' outer s, or in no orbital, as between the atoms. Most metals' empty p shells aren't projected on, so their neighbours' counts and shares take in part of that weight.", "The d shell of Y is wide enough to take in part of the neighbours' states, so its weight in the filled states can be too high.", "The remaining notes are on the crystal's structure and ground state.", "r²SCAN can choose the wrong magnetic order, or give one to a crystal that really has none."], "caution": "The crystal's structure or ground state is in some doubt; see the notes after the results.", "values": {"filled_shells": {"Y 4d": {"electrons_per_atom": 1.7, "centre_eV": null, "lower_mark_eV": null, "upper_mark_eV": -1.2}, "Ni 3d": {"electrons_per_atom": 8.5, "centre_eV": -2.18, "lower_mark_eV": -4.0, "upper_mark_eV": -0.7}, "Si 3p": {"electrons_per_atom": 2.2, "centre_eV": null, "lower_mark_eV": null, "upper_mark_eV": -3.0}, "S 3p": {"electrons_per_atom": 4.7, "centre_eV": -2.61, "lower_mark_eV": -4.9, "upper_mark_eV": -0.9}}, "shares_within_0.3_eV_of_the_valence_band_top_percent": {"S 3p": 75, "Ni 3d": 16, "Y 4d": 6, "the rest": 3}, "shares_within_0.3_eV_of_the_conduction_band_bottom_percent": {"Ni 3d": 62, "S 3p": 22, "Y 4d": 11, "the rest": 5}, "shares_of_the_highest_filled_state_percent": {"S 3p": 77, "Ni 3d": 15, "Y 4d": 5, "the rest": 2}, "shares_of_the_lowest_empty_state_percent": {"Ni 3d": 62, "S 3p": 19, "Y 4d": 13, "the rest": 5}, "other_spins_edge_below_the_valence_band_top_eV": 0.3, "other_spins_edge_above_the_conduction_band_bottom_eV": 0.53, "top_and_bottom_have_opposite_spins": true}, "structure": {"cell": {"a": 9.803, "c": 5.69}, "sites": [["Y", "3d", 0.1309, 0.3555, 0], ["Y", "3d", 0.3572, 0.2266, 0.4992], ["Ni", "1a", 0, 0, 0.2883], ["Si", "1b", "1/3", "2/3", 0.41], ["Si", "1c", "2/3", "1/3", 0.9167], ["S", "1b", "1/3", "2/3", 0.7787], ["S", "1c", "2/3", "1/3", 0.285], ["S", "3d", 0.0898, 0.2456, 0.5212], ["S", "3d", 0.1052, 0.5818, 0.2625], ["S", "3d", 0.2426, 0.1508, 0.0491], ["S", "3d", 0.5222, 0.1053, 0.769]], "relaxed_in": "r²SCAN", "starting_structure": "a guess, made by putting other elements into another crystal's structure, and relaxing or resizing it with learned potentials"}, "ground_state": {"method": "r²SCAN", "program": "our DFT code", "energy_above_hull_meV_per_atom": 0, "magnetic_order": "ferromagnetic", "kind_of_order_is_decided_in_this_method": false}, "notes_on_the_results": {"notes": ["Part of Y 4d lies far down, among the s bands, which pull its lower mark down to −12.1 eV, and can pull its centre too, which comes out at −3.78 eV, so neither is given as a value.", "Part of Si 3p lies far down, among the s bands, which pull its lower mark down to −13.0 eV, and can pull its centre too, which comes out at −7.35 eV, so neither is given as a value.", "The remaining notes are on the crystal's structure and ground state.", "The magnetic order is undecided, since the lowest states are too close to rank with confidence.", "The gap depends on the order: in r²SCAN and on the same k-points, another state, with opposed spins and no net moment, has a gap that is 0.06 eV wider.", "Without a U, the gap in r²SCAN of a compound with moments on an open d shell can be several times too narrow."]}, "run_times": {"this_property": ["Our DFT code, r²SCAN single point with density of states (23 atoms, 45 k-points, 490-point k-mesh for the density of states, spin-polarised): 2.3 min on 16 vCPUs (AMD EPYC)."]}}